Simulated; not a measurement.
{"series": "Adsorption of the compounds MCl4 on bare wurtzite ZnO(10-10), beyond DFT", "what_changes": "the central atom M", "about": "These values are gathered from the members' own records, and the series may have further members that aren't given here. A pair of members is compared in the methods that have both. The methods disagree on it if two put it in opposite orders, each by more than any stated margin, and it's otherwise too close to tell if one is within that margin. Signs are counted likewise. A percentage is null where the mean size is within the margin. Agreement between methods doesn't show that they're right.", "quantities": [{"quantity": "adsorption energy, in eV", "methods_and_checks": ["Plane-wave PAW DFT, with one adsorbate in a periodic slab's cell. A learned potential proposed the poses, r²SCAN+rVV10 relaxed the best, and the other functionals took its lowest structure, which they relaxed again on metals and left as it was elsewhere, so another form may be lower in them. Each value is for the lowest structure found in which the adsorbate stays whole, counted from the clean slab and the free adsorbate, and is negative for binding. A member that reacted in every start, or in effect in its lowest structure, is missing. Reactions weren't searched for and no barrier was calculated, so a member with no remark on a lower product may be only metastable too. Members can also differ in their cell, as each one's coverage shows, and unlike surfaces in their slab's thickness and in how fully they're ended. The methods beyond DFT are single points on r²SCAN+rVV10's structures. The RPA takes the whole slab and PBEsol's orbitals, and rSE adds renormalised single excitations. A CCSD(T)-corrected value is RPA+rSE's on the slab, or failing that r²SCAN+rVV10's, plus CCSD(T)'s difference from it on a capped cluster."], "members": [{"member": "SiCl4", "note": "0.7 per nm²; Cl partly bonded to the surface's Zn at 2.69 Å; the search also met a lower product of a reaction, at -2.75 eV in r²SCAN+rVV10; in r²SCAN+rVV10 its class is unchecked against measurements; in RPA+rSE its class is unchecked against measurements", "RPA+rSE": -0.67, "RPA": -0.46, "r²SCAN+rVV10": -0.72, "rev-vdW-DF2": -0.54, "RPBE-D3": -0.52, "HSE06-D3": -0.78, "ωB97M-V": -0.7}, {"member": "TiCl4", "note": "0.7 per nm²; Ti bonded to the surface's O at 1.87 Å; the search also met a lower product of a reaction, at -3.44 eV in r²SCAN+rVV10; in r²SCAN+rVV10 its class is unchecked against measurements; in RPA+rSE its class is unchecked against measurements", "RPA+rSE": -3.63, "RPA": -2.9, "r²SCAN+rVV10": -3.33, "rev-vdW-DF2": -2.79, "RPBE-D3": -2.83, "HSE06-D3": -3.5, "ωB97M-V": -3.4}, {"member": "HfCl4", "note": "0.7 per nm²; Hf bonded to the surface's O at 2.02 Å; in r²SCAN+rVV10 its class is unchecked against measurements; in RPA+rSE its class is unchecked against measurements", "RPA+rSE": -4.05, "RPA": -3.68, "r²SCAN+rVV10": -4.05, "rev-vdW-DF2": -3.44, "RPBE-D3": -3.36, "HSE06-D3": -4.24, "ωB97M-V": -4.22}], "agreement": {"margin": 0.05, "all methods": {"on_each_member's_sign": {"agree": 3, "disagree": 0}, "on_each_pair's_order": {"agree": 3, "disagree": 0}}, "RPA against RPA+rSE": {"on_each_member's_sign": {"agree": 3, "disagree": 0}, "on_each_pair's_order": {"agree": 3, "disagree": 0}, "mean_difference": 0.437, "mean_absolute_difference_as_percent_of_the_mean_size": 15.7, "mean_absolute_difference_in_changes_between_members_as_percent_of_their_mean_size": 15.4}, "r²SCAN+rVV10 against RPA+rSE": {"on_each_member's_sign": {"agree": 3, "disagree": 0}, "on_each_pair's_order": {"agree": 3, "disagree": 0}, "mean_difference": 0.0833, "mean_absolute_difference_as_percent_of_the_mean_size": 4.2, "mean_absolute_difference_in_changes_between_members_as_percent_of_their_mean_size": 10.4}, "rev-vdW-DF2 against RPA+rSE": {"on_each_member's_sign": {"agree": 3, "disagree": 0}, "on_each_pair's_order": {"agree": 3, "disagree": 0}, "mean_difference": 0.527, "mean_absolute_difference_as_percent_of_the_mean_size": 18.9, "mean_absolute_difference_in_changes_between_members_as_percent_of_their_mean_size": 21.0}, "RPBE-D3 against RPA+rSE": {"on_each_member's_sign": {"agree": 3, "disagree": 0}, "on_each_pair's_order": {"agree": 3, "disagree": 0}, "mean_difference": 0.547, "mean_absolute_difference_as_percent_of_the_mean_size": 19.6, "mean_absolute_difference_in_changes_between_members_as_percent_of_their_mean_size": 19.2}, "HSE06-D3 against RPA+rSE": {"on_each_member's_sign": {"agree": 3, "disagree": 0}, "on_each_pair's_order": {"agree": 3, "disagree": 0}, "mean_difference": -0.0567, "mean_absolute_difference_as_percent_of_the_mean_size": 5.1, "mean_absolute_difference_in_changes_between_members_as_percent_of_their_mean_size": 9.5}, "ωB97M-V against RPA+rSE": {"on_each_member's_sign": {"agree": 3, "disagree": 0}, "on_each_pair's_order": {"agree": 3, "disagree": 0}, "mean_difference": 0.01, "mean_absolute_difference_as_percent_of_the_mean_size": 5.1, "mean_absolute_difference_in_changes_between_members_as_percent_of_their_mean_size": 11.8}}}]}